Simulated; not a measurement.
{"series": "O replaced by 2 Cl, on bare rutile GeO₂(110)", "what_changes": "the coverage", "about": "These values are gathered from the members' own records, and the series may have further members that aren't given here. A pair of members is compared in the methods that have both. The methods disagree on it if two put it in opposite orders, each by more than any stated margin, and it's otherwise too close to tell if one is within that margin. Signs are counted likewise. A percentage is null where the mean size is within the margin. Agreement between methods doesn't show that they're right.", "quantities": [{"quantity": "the mean energy of O(surface) + 2 HCl(g) → 2 Cl(surface) + H₂O(g), in eV", "methods_and_checks": ["r²SCAN+rVV10, on the lowest structures that a search on learned potentials and DFT's relaxations found. A mean or a change counts from the starting surface. RPBE, rev-vdW-DF2 and HSE06 are single points on the r²SCAN+rVV10 structures and lattice, and of those only rev-vdW-DF2 has dispersion. The cell keeps the untreated lattice, so a modified layer can be strained. Energies have no zero-point, thermal or spin–orbit terms, and none is a barrier. These values haven't been checked against measurements."], "members": [{"member": "0.9 per nm², or 1/6 for each (1×1) cell of the unreconstructed face", "note": "The added atoms lie on the surface, and break none of its back bonds.", "r²SCAN+rVV10": -1.26, "RPBE": -0.45, "rev-vdW-DF2": -1.08, "HSE06": -0.93}, {"member": "1.9 per nm², or 1/3 for each (1×1) cell of the unreconstructed face", "note": "The added atoms lie on the surface, and break none of its back bonds.", "r²SCAN+rVV10": -1.25, "RPBE": -0.42, "rev-vdW-DF2": -1.08, "HSE06": -0.91}, {"member": "2.8 per nm², or 1/2 for each (1×1) cell of the unreconstructed face", "note": "The added atoms lie on the surface, and break none of its back bonds.", "r²SCAN+rVV10": -1.13, "RPBE": -0.24, "rev-vdW-DF2": -0.95, "HSE06": -0.77}, {"member": "3.7 per nm², or 2/3 for each (1×1) cell of the unreconstructed face", "note": "The added atoms lie on the surface, and break none of its back bonds.", "r²SCAN+rVV10": -0.82, "RPBE": 0.12, "rev-vdW-DF2": -0.65, "HSE06": -0.44}, {"member": "5.6 per nm², or 1 for each (1×1) cell of the unreconstructed face", "note": "Back bonds broken in the cell, besides those of the atoms that were exchanged: 23. Added atoms that lie beneath a neighbour: 2. Atoms other than H, N, O, S and halogens that lie over 1.2 Å from the starting places that they best match: 7 Ge (up to 5.8 Å; 5 lifted by over 1.5 Å, and at most 4.6). New bonds among the surface's own atoms: 7 Ge–O.", "r²SCAN+rVV10": -0.56, "RPBE": -0.97, "rev-vdW-DF2": -0.64, "HSE06": -0.8}], "agreement": {"margin": 0.03, "all methods": {"on_each_member's_sign": {"agree": 4, "disagree": 1}, "on_each_pair's_order": {"agree": 5, "disagree": 4, "too_close_to_tell": 1}}, "RPBE against r²SCAN+rVV10": {"on_each_member's_sign": {"agree": 4, "disagree": 1}, "on_each_pair's_order": {"agree": 5, "disagree": 4, "too_close_to_tell": 1}, "mean_difference": 0.612, "mean_absolute_difference_as_percent_of_the_mean_size": 77.3, "mean_absolute_difference_in_changes_between_members_as_percent_of_their_mean_size": 151.9}, "rev-vdW-DF2 against r²SCAN+rVV10": {"on_each_member's_sign": {"agree": 5, "disagree": 0}, "on_each_pair's_order": {"agree": 8, "disagree": 0, "too_close_to_tell": 2}, "mean_difference": 0.124, "mean_absolute_difference_as_percent_of_the_mean_size": 15.5, "mean_absolute_difference_in_changes_between_members_as_percent_of_their_mean_size": 29.0}, "HSE06 against r²SCAN+rVV10": {"on_each_member's_sign": {"agree": 5, "disagree": 0}, "on_each_pair's_order": {"agree": 7, "disagree": 1, "too_close_to_tell": 2}, "mean_difference": 0.234, "mean_absolute_difference_as_percent_of_the_mean_size": 32.9, "mean_absolute_difference_in_changes_between_members_as_percent_of_their_mean_size": 69.4}}}, {"quantity": "the rise of the vacuum level over the slab's inside, in eV", "methods_and_checks": [{"for": ["0.9 per nm², or 1/6 for each (1×1) cell of the unreconstructed face", "1.9 per nm², or 1/3 for each (1×1) cell of the unreconstructed face", "2.8 per nm², or 1/2 for each (1×1) cell of the unreconstructed face", "3.7 per nm², or 2/3 for each (1×1) cell of the unreconstructed face"], "about": "r²SCAN+rVV10, on the lowest structures that a search on learned potentials and DFT's relaxations found. A mean or a change counts from the starting surface. RPBE, rev-vdW-DF2 and HSE06 are single points on the r²SCAN+rVV10 structures and lattice, and of those only rev-vdW-DF2 has dispersion. The cell keeps the untreated lattice, so a modified layer can be strained. Energies have no zero-point, thermal or spin–orbit terms, and none is a barrier. These values haven't been checked against measurements."}, {"for": ["5.6 per nm², or 1 for each (1×1) cell of the unreconstructed face"], "about": "r²SCAN+rVV10, on the lowest structures that a search on learned potentials and DFT's relaxations found. A mean or a change counts from the starting surface. RPBE, rev-vdW-DF2 and HSE06 are single points on the r²SCAN+rVV10 structures and lattice, and of those only rev-vdW-DF2 has dispersion. The cell keeps the untreated lattice, so a modified layer can be strained. Energies have no zero-point, thermal or spin–orbit terms, and none is a barrier. These values haven't been checked against measurements. A rebuilt layer's shift of levels depends on the structure that its search ended in, which all the methods share. In 76 such layers a second search moved it by a mean 22% (0.24 eV) in r²SCAN+rVV10, and by up to 2 eV, with a change of sign. It moved 78 plain overlayers' shifts by a mean 4%, and seven of those by 0.05 to 0.5 eV."}], "members": [{"member": "0.9 per nm², or 1/6 for each (1×1) cell of the unreconstructed face", "r²SCAN+rVV10": 0.01, "RPBE": 0.04, "rev-vdW-DF2": 0.0, "HSE06": 0.01}, {"member": "1.9 per nm², or 1/3 for each (1×1) cell of the unreconstructed face", "r²SCAN+rVV10": 0.05, "RPBE": 0.1, "rev-vdW-DF2": 0.02, "HSE06": 0.04}, {"member": "2.8 per nm², or 1/2 for each (1×1) cell of the unreconstructed face", "r²SCAN+rVV10": 0.03, "RPBE": 0.1, "rev-vdW-DF2": 0.0, "HSE06": 0.02}, {"member": "3.7 per nm², or 2/3 for each (1×1) cell of the unreconstructed face", "r²SCAN+rVV10": 0.0, "RPBE": 0.08, "rev-vdW-DF2": -0.03, "HSE06": -0.02}, {"member": "5.6 per nm², or 1 for each (1×1) cell of the unreconstructed face", "r²SCAN+rVV10": -0.72, "RPBE": -0.61, "rev-vdW-DF2": -0.71, "HSE06": -0.71}], "agreement": {"margin": 0.03, "all methods": {"on_each_member's_sign": {"agree": 1, "disagree": 0, "too_close_to_tell": 4}, "on_each_pair's_order": {"agree": 4, "disagree": 0, "too_close_to_tell": 6}}, "RPBE against r²SCAN+rVV10": {"on_each_member's_sign": {"agree": 2, "disagree": 0, "too_close_to_tell": 3}, "on_each_pair's_order": {"agree": 5, "disagree": 0, "too_close_to_tell": 5}, "mean_difference": 0.068, "mean_absolute_difference_as_percent_of_the_mean_size": 42.0, "mean_absolute_difference_in_changes_between_members_as_percent_of_their_mean_size": 12.1}, "rev-vdW-DF2 against r²SCAN+rVV10": {"on_each_member's_sign": {"agree": 1, "disagree": 0, "too_close_to_tell": 4}, "on_each_pair's_order": {"agree": 5, "disagree": 0, "too_close_to_tell": 5}, "mean_difference": -0.018, "mean_absolute_difference_as_percent_of_the_mean_size": 13.6, "mean_absolute_difference_in_changes_between_members_as_percent_of_their_mean_size": 6.4}, "HSE06 against r²SCAN+rVV10": {"on_each_member's_sign": {"agree": 2, "disagree": 0, "too_close_to_tell": 3}, "on_each_pair's_order": {"agree": 5, "disagree": 0, "too_close_to_tell": 5}, "mean_difference": -0.006, "mean_absolute_difference_as_percent_of_the_mean_size": 6.2, "mean_absolute_difference_in_changes_between_members_as_percent_of_their_mean_size": 4.5}}}, {"quantity": "the energy to take off GeCl₄(g), in eV", "methods_and_checks": ["r²SCAN+rVV10. Each value is one local removal from the lowest structure that a search found, with ligands from within 5 Å. What stays behind was only relaxed, so a value is an upper bound, and can jump by several eV between members with the atom that was within reach and how well its hole heals. All the methods share those structures, so their agreement doesn't make such a jump a trend in etching. None has been checked against a measurement. RPBE, rev-vdW-DF2 and HSE06 are single points on the r²SCAN+rVV10 structures and lattice, and of those only rev-vdW-DF2 has dispersion. The cell keeps the untreated lattice, so a modified layer can be strained. Energies have no zero-point, thermal or spin–orbit terms, and none is a barrier."], "members": [{"member": "1.9 per nm², or 1/3 for each (1×1) cell of the unreconstructed face", "note": "Bonds cut: 6 Ge–O and 6 Ge–Cl. It had none of its 4 ligands, and took 4 from other atoms.", "r²SCAN+rVV10": 3.43, "RPBE": 0.07, "rev-vdW-DF2": 2.59, "HSE06": 1.92}, {"member": "2.8 per nm², or 1/2 for each (1×1) cell of the unreconstructed face", "note": "Bonds cut: 5 Ge–O and 5 Ge–Cl. It had 1 of its 4 ligands, and took 3 from other atoms.", "r²SCAN+rVV10": 3.04, "RPBE": -0.54, "rev-vdW-DF2": 2.19, "HSE06": 1.46}, {"member": "3.7 per nm², or 2/3 for each (1×1) cell of the unreconstructed face", "note": "Bonds cut: 4 Ge–O and 4 Ge–Cl. It had 2 of its 4 ligands, and took 2 from other atoms.", "r²SCAN+rVV10": 1.86, "RPBE": -1.93, "rev-vdW-DF2": 1.07, "HSE06": 0.2}, {"member": "5.6 per nm², or 1 for each (1×1) cell of the unreconstructed face", "note": "Bonds cut: 3 Ge–Cl and 1 Ge–O. It had 3 of its 4 ligands, but by the net change it left 1 of those behind, and took 2 from other atoms.", "r²SCAN+rVV10": 1.04, "RPBE": -0.32, "rev-vdW-DF2": 0.9, "HSE06": 0.14}], "agreement": {"margin": 0.03, "all methods": {"on_each_member's_sign": {"agree": 1, "disagree": 3}, "on_each_pair's_order": {"agree": 4, "disagree": 2}}, "RPBE against r²SCAN+rVV10": {"on_each_member's_sign": {"agree": 1, "disagree": 3}, "on_each_pair's_order": {"agree": 4, "disagree": 2}, "mean_difference": -3.02, "mean_absolute_difference_as_percent_of_the_mean_size": 129.0, "mean_absolute_difference_in_changes_between_members_as_percent_of_their_mean_size": 89.9}, "rev-vdW-DF2 against r²SCAN+rVV10": {"on_each_member's_sign": {"agree": 4, "disagree": 0}, "on_each_pair's_order": {"agree": 6, "disagree": 0}, "mean_difference": -0.655, "mean_absolute_difference_as_percent_of_the_mean_size": 28.0, "mean_absolute_difference_in_changes_between_members_as_percent_of_their_mean_size": 26.1}, "HSE06 against r²SCAN+rVV10": {"on_each_member's_sign": {"agree": 4, "disagree": 0}, "on_each_pair's_order": {"agree": 6, "disagree": 0}, "mean_difference": -1.41, "mean_absolute_difference_as_percent_of_the_mean_size": 60.3, "mean_absolute_difference_in_changes_between_members_as_percent_of_their_mean_size": 28.1}}}]}